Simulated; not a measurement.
{"property": "nucleation of a metal on a surface: a small cluster, flat against heaped", "metal": "Mg", "atoms": 2, "substrate": "monolayer MoSe₂", "series": ["Mg clusters on monolayer MoSe₂, by the number of atoms", "Clusters of 2 atoms on monolayer MoSe₂, by the metal", "Clusters of 2 Mg atoms, by the substrate"], "slab": "It's one free-standing layer. Its cell has 48 atoms.", "method": "Plane-wave PAW DFT, with a dipole correction, a 2×2 k-mesh and 0.03 eV of Gaussian smearing, from which the energies are extrapolated to none. r²SCAN+rVV10 (cutoff 450 eV) chose the structures. PBEsol (420 eV) and rev-vdW-DF2 (420 eV) relaxed those again wherever they give a value, with no wider search. Each of these has its own lattice constant. HSE06+D3(BJ) (420 eV) gives single points on r²SCAN+rVV10's structures. In the DFT code each final energy had a search for lower electronic states with collinear spins, which doesn't try every magnetic order. There is no spin–orbit, zero-point or thermal term, and no vibrations were calculated. The free atom is in each method's lowest state, which needn't be the real atom's.", "search": "The learned potentials PET-MAD-S v1.6.0 and PET-OMat-S v1.0.0 (with D3) and a third one relaxed 350 random, grown and altered starts, and any that split or came within 4.3 Å of its periodic image was dropped. r²SCAN+rVV10 at 450 eV on a 1×1 k-mesh shifted off Γ began to relax 13 of their low structures, and went on with 8, of which 3 had the full settings. A potential also chose some of the relaxations' steps, but every structure here ends on DFT's own forces (at most 0.06 eV/Å, or 0.08 in the other relaxed methods).", "definitions": "A cluster is heaped if an atom sits on top of others, or stands over 1.2 Å above one and clearly further from the slab, so an upright one counts. Any other is called flat, and can be tilted, puckered or even three-dimensional. Either may be a saddle. One under which a bond of the slab has parted counts apart, as reacted. Reactions, alloying and defects weren't searched for. But for their difference, the energies are of the lower of flat and heaped, and a positive binding is a gain.", "known_errors": "This method missed our own marks against measurements. In r²SCAN+rVV10, dimers' binding on metals had a median error of 47% (0.09 eV; always guessing the measured median gives 34%), too strong in 6 of 14, with the right sign in 10 of 11 changes over 0.1 eV. Lone atoms' binding, nearly all on metals, had a median error of 26% (0.53 eV; always guessing the measured median gives 15%), too strong in 21 of 26, with the right sign in 48 of 62 changes over 0.1 eV. Whether the flat cluster of six is the lower gave the observed wetting in 50 of 59 pairs, and wrongly said 'wets' in 9 and 'does not wet' in 0, while guessing that metals alone are wetted gets 50. No nitride, silica or passivated face was among these. A search of twice the effort from another seed, on 25 random pairs of this sort, ended over 0.1 eV lower for 8 of 129 structures and as much higher for 1 (by at most 1.2 eV, or 11% of that one's binding against free atoms). It found 6 forms that the first hadn't, and missed 3. With a denser mesh (and a metal one layer thicker) or a wider sheet, the binding per atom of 12 clusters of four against free atoms moved by at most 0.09 eV (2%). Heaped less flat moved by at most 0.11 eV (10% of its mean size), but for one case whose new search missed the lowest heap, by 2.0 eV.", "energies_eV": {"heaped less flat, for the whole cluster (positive if flat is lower)": {"r²SCAN+rVV10": 0.35, "HSE06+D3(BJ)": 0.35}, "binding per atom, against lone adatoms": {"r²SCAN+rVV10": 0.2, "PBEsol": 0.19, "rev-vdW-DF2": 0.13, "HSE06+D3(BJ)": 0.2}, "binding of the last atom, against a lone adatom": {"r²SCAN+rVV10": 0.39, "PBEsol": 0.37, "rev-vdW-DF2": 0.26, "HSE06+D3(BJ)": 0.4}, "energy per atom over the bulk metal": {"r²SCAN+rVV10": 1.19, "PBEsol": 1.1, "rev-vdW-DF2": 0.89}, "binding per atom, against free atoms": {"r²SCAN+rVV10": 0.62, "PBEsol": 0.62, "rev-vdW-DF2": 0.49, "HSE06+D3(BJ)": 0.7}}, "agreement_on_the_sign": {"heaped less flat, for the whole cluster (positive if flat is lower)": "all 2 methods agree", "binding per atom, against lone adatoms": "all 4 methods agree"}, "changes_of_form": ["In PBEsol the heaped cluster became flat.", "In rev-vdW-DF2 the heaped cluster became flat."], "structures_in_r²SCAN+rVV10": {"surface_cell_ang": [[13.22, 0.0], [6.61, 11.44]], "flat": {"shape": "a line", "raised_atoms": 0, "distances_between_neighbours_ang": [3.09], "each_atom's_nearest_in_the_slab_ang": ["Se 2.83, Se 2.88, Se 2.97", "Se 2.82, Se 2.88, Se 2.97"], "heights_over_the_clean_slab's_highest_atom_but_H_ang": [2.18, 2.18], "largest_move_of_a_slab_atom_but_H_ang": 0.05, "bader_charge_e": 1.4, "atoms'_Hirshfeld_moments_muB": [0.0, 0.0], "moment_of_the_cell_muB": 0.0, "highest_filled_and_lowest_empty_level_on_the_mesh_from_the_vacuum_eV": [-4.05, -3.54], "binding_within_the_cluster_lifted_off_and_frozen_eV": 0.07, "binding_of_that_frozen_cluster_to_the_slab_eV": 1.17, "distance_to_its_periodic_image_ang": 10.1, "atoms_from_its_middle_ang": ["Mg -0.77 1.34 0.00", "Mg 0.77 -1.34 0.00"], "nearest_slab_atoms_ang": ["Se 2.42 -0.53 -2.15", "Se 0.75 2.36 -2.15", "Se -0.95 -0.55 -2.16", "Se 0.74 -3.39 -2.15", "Se -2.56 2.33 -2.15"]}, "heaped": {"shape": "a line", "raised_atoms": 1, "distances_between_neighbours_ang": [3.11], "each_atom's_nearest_in_the_slab_ang": ["Se 4.37", "Se 2.78, Se 2.78, Se 2.79"], "heights_over_the_clean_slab's_highest_atom_but_H_ang": [4.39, 2.04], "largest_move_of_a_slab_atom_but_H_ang": 0.04, "bader_charge_e": 0.92, "atoms'_Hirshfeld_moments_muB": [0.0, 0.0], "moment_of_the_cell_muB": 0.0, "highest_filled_and_lowest_empty_level_on_the_mesh_from_the_vacuum_eV": [-3.79, -3.37], "binding_within_the_cluster_lifted_off_and_frozen_eV": 0.07, "binding_of_that_frozen_cluster_to_the_slab_eV": 0.82, "distance_to_its_periodic_image_ang": 11.7, "atoms_from_its_middle_ang": ["Mg -0.01 -1.01 1.18", "Mg 0.01 1.01 -1.18"], "nearest_slab_atoms_ang": ["Se -1.66 1.97 -3.18", "Se 1.67 1.97 -3.18", "Se 0.01 -0.92 -3.19"]}}, "states_in_HSE06+D3(BJ)": {"flat": {"moment_of_the_cell_muB": 0.0, "highest_filled_and_lowest_empty_level_on_the_mesh_from_the_vacuum_eV": [-4.11, -3.35]}, "heaped": {"moment_of_the_cell_muB": 0.0, "highest_filled_and_lowest_empty_level_on_the_mesh_from_the_vacuum_eV": [-3.84, -3.23]}, "clean slab": {"band_edges_from_the_vacuum_on_a_3x3_mesh_through_Gamma_eV": [-5.72, -3.81]}, "D3's_part_of_heaped_less_flat_which_can_jump_with_coordination_eV": 0.16}, "lone_adatom": {"binding_against_the_free_atom_eV": {"r²SCAN+rVV10": 0.42, "PBEsol": 0.43, "rev-vdW-DF2": 0.36, "HSE06+D3(BJ)": 0.5}, "in_r²SCAN+rVV10": {"each_atom's_nearest_in_the_slab_ang": ["Se 2.87, Se 2.87, Se 2.87"], "heights_over_the_clean_slab's_highest_atom_but_H_ang": [2.15], "largest_move_of_a_slab_atom_but_H_ang": 0.04, "bader_charge_e": 0.73, "atoms'_Hirshfeld_moments_muB": [0.0], "moment_of_the_cell_muB": 0.0, "highest_filled_and_lowest_empty_level_on_the_mesh_from_the_vacuum_eV": [-4.38, -3.7]}}, "free_atom's_unpaired_electrons": {"r²SCAN+rVV10": 0.0, "PBEsol": 0.0, "rev-vdW-DF2": 0.0, "HSE06+D3(BJ)": 0.0}, "bulk_metal_cohesive_energy_eV": {"r²SCAN+rVV10": 1.82, "PBEsol": 1.72, "rev-vdW-DF2": 1.37}, "clean_slab_in_r²SCAN+rVV10": {"band_edges_from_the_vacuum_on_a_3x3_mesh_through_Gamma_eV": [-5.58, -4.01]}, "run_times": ["relaxations with a learned potential, and not DFT, 6 runs (49 to 50 atoms): 1 to 9 s each on one shared H100.", "search for a cluster's structures on the learned potential PET-MAD-S v1.6.0, 2 runs (49 to 50 atoms): 78 to 119 s each on 8 vCPUs (AMD EPYC, Intel Xeon).", "search for a cluster's structures on the learned potential PET-OMat-S v1.0.0, 2 runs (49 to 50 atoms): 46 to 123 s each on 8 vCPUs (AMD EPYC, Intel Xeon).", "r²SCAN+rVV10 points of a first look at a cluster, in the DFT code, 7 runs (49 to 50 atoms): 10 to 17 s each on one H100.", "r²SCAN+rVV10 points of a first look at a cluster (first steps chosen on PET-MAD-S v1.6.0, corrected to them), in the DFT code, 7 runs (49 to 50 atoms): 16 to 31 s each on one H100.", "r²SCAN+rVV10 points of a first look at a cluster (first steps chosen on PET-OMat-S v1.0.0, corrected to them), in the DFT code, 7 runs (49 to 50 atoms): 15 to 32 s each on one H100.", "r²SCAN+rVV10 points that relax a cluster (first steps chosen on PET-MAD-S v1.6.0, corrected to them), in the DFT code, 5 runs (49 to 50 atoms): 14 to 21 s each on one H100.", "r²SCAN+rVV10 points that relax a cluster, in the DFT code, 3 runs (49 to 50 atoms): 10 to 24 s each on one H100.", "r²SCAN+rVV10 points that relax a cluster (first steps chosen on PET-OMat-S v1.0.0, corrected to them), in the DFT code, 3 runs (49 to 50 atoms): 14 to 18 s each on one H100.", "r²SCAN+rVV10 points that relax a cluster, with the search for lower states (first steps chosen on PET-MAD-S v1.6.0, corrected to them), in the DFT code (50 atoms): 41 s on one H100.", "r²SCAN+rVV10 points that relax a cluster, with the search for lower states (first steps chosen on PET-OMat-S v1.0.0, corrected to them), in the DFT code, 2 runs (49 to 50 atoms): 30 to 38 s each on one H100.", "r²SCAN+rVV10 points that relax a cluster, with the search for lower states, in the DFT code, 2 runs (49 to 50 atoms): 24 to 29 s each on one H100.", "PBEsol points that relax a cluster, with the search for lower states (first steps chosen on PET-MAD-S v1.6.0, corrected to them), in the DFT code (50 atoms): 21 s on one H100.", "rev-vdW-DF2 points that relax a cluster, with the search for lower states (first steps chosen on PET-MAD-S v1.6.0, corrected to them), in the DFT code (50 atoms): 24 s on one H100.", "HSE06+D3(BJ) single point of a cluster on its slab, with the search for lower states, in the DFT code, 3 runs (49 to 50 atoms): 48 to 106 s each on one H100.", "r²SCAN+rVV10 single points of a cluster lifted off its slab, with the search for lower states, in the DFT code, 2 runs (2 atoms): 9 s each on one H100.", "PBEsol points that relax a cluster, with the search for lower states (first steps chosen on PET-OMat-S v1.0.0, corrected to them), in the DFT code (50 atoms): 47 s on one H100.", "rev-vdW-DF2 points that relax a cluster, with the search for lower states (first steps chosen on PET-OMat-S v1.0.0, corrected to them), in the DFT code (50 atoms): 41 s on one H100.", "r²SCAN+rVV10 scan of a sheet's lattice constant in the DFT code (3 atoms): 17 s on 8 vCPUs (AMD EPYC).", "r²SCAN+rVV10 relaxation of a clean slab (48 atoms): 261 s on 16 vCPUs (AMD EPYC).", "test of whether clusters break a slab's bonds, on the learned potential PET-MAD-S v1.6.0 (52 atoms): 49 s on 4 vCPUs (AMD EPYC).", "test of whether clusters break a slab's bonds, on the learned potential PET-OMat-S v1.0.0 (52 atoms): 38 s on 4 vCPUs (AMD EPYC).", "drawing of a cluster's random starts, 14 runs (49 to 54 atoms): 2 to 4 s each on 4 vCPUs (AMD EPYC, Intel Xeon).", "PBEsol scan of a sheet's lattice constant in the DFT code (3 atoms): 14 s on 8 vCPUs (AMD EPYC).", "PBEsol relaxation of a clean slab, 2 runs (48 atoms): 10 to 59 s each on 16 vCPUs (AMD EPYC).", "PBEsol points that relax a cluster, with the search for lower states, in the DFT code (49 atoms): 16 s on one H100.", "rev-vdW-DF2 scan of a sheet's lattice constant in the DFT code (3 atoms): 22 s on 8 vCPUs (AMD EPYC).", "rev-vdW-DF2 relaxation of a clean slab, 2 runs (48 atoms): 15 to 73 s each on 16 vCPUs (AMD EPYC).", "rev-vdW-DF2 points that relax a cluster, with the search for lower states, in the DFT code (49 atoms): 18 s on one H100.", "r²SCAN+rVV10 single point of a clean slab, with the search for lower states, in the DFT code (48 atoms): 196 s on 16 vCPUs (AMD EPYC).", "r²SCAN+rVV10 states of a free atom in the DFT code (1 atoms): 36 s on 8 vCPUs (AMD EPYC).", "r²SCAN+rVV10 relaxation of a bulk metal in the DFT code (2 atoms): 15 s on 8 vCPUs (AMD EPYC).", "r²SCAN+rVV10 single point of a clean slab, for its band edges, in the DFT code (48 atoms): 8 s on one H100.", "PBEsol single point of a clean slab, with the search for lower states, in the DFT code (48 atoms): 48 s on 16 vCPUs (AMD EPYC).", "PBEsol states of a free atom in the DFT code (1 atoms): 6 s on 8 vCPUs (AMD EPYC).", "PBEsol relaxation of a bulk metal in the DFT code (2 atoms): 7 s on 8 vCPUs (AMD EPYC).", "rev-vdW-DF2 single point of a clean slab, with the search for lower states, in the DFT code (48 atoms): 58 s on 16 vCPUs (AMD EPYC).", "rev-vdW-DF2 states of a free atom in the DFT code (1 atoms): 15 s on 8 vCPUs (AMD EPYC).", "rev-vdW-DF2 relaxation of a bulk metal in the DFT code (2 atoms): 13 s on 8 vCPUs (AMD EPYC).", "HSE06+D3(BJ) single point of a clean slab, with the search for lower states, in the DFT code (48 atoms): 37 s on one H200.", "HSE06+D3(BJ) states of a free atom in the DFT code (1 atoms): 37 s on 8 vCPUs (AMD EPYC 9755).", "HSE06+D3(BJ) single point of a clean slab, for its band edges, in the DFT code (48 atoms): 8 s on one H200."]}